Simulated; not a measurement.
{"material": "Fm-3m Cu(100) on Pm-3m SrTiO₃(100)", "family": "metals on semiconductors and insulators", "design": {"substrate": "SrTiO3", "film": "Cu", "fit": 1}, "method": "One abrupt interface between two stoichiometric slabs in vacuum, at 0 K, with the film strained to the substrate. Indices are on the axes of each space group's standard setting. Each crystal was relaxed beforehand in r²SCAN+rVV10 in VASP. The learned potential PET-MAD ranked its faces and endings, and with D3 chose the arrangement, and but for magnetic metals and some other magnets set the film's thinning and inner displacements and each slab's far face, which DFT holds as they are. r²SCAN+rVV10 in our DFT code (PAW, 480 eV, dipole correction) relaxed up to 6 Å on each side of the interface, and the same atoms of each slab alone, for up to three pairs of endings. The values are those of the pair with the highest work of separation less the cost of its two cuts, which is the potential's less what the bare slabs gain in DFT. Band edges are those of the unstrained bulk crystals in HSE06, plus any spin–orbit shift from r²SCAN in VASP, lined up by the atoms' potentials in each slab's middle, and followed to the interface along any field there.", "check_against_measurements": {"summary": "The barriers were compared with published measurements on 249 pairs, whatever face was measured and with a pair's two barriers related by its measured gap, and were 0.45 eV off for electrons and 0.53 for holes (root mean square), with the largest misses on wide gaps. Their differences between two substrates under one metal beat predicting none, though for electrons only narrowly without the gaps of over 5 eV, but those between two metals on one substrate didn't: they were 0.44 eV off against 0.38, though 70% of those measured at 0.2 eV or more had the right sign. The works were compared with those of 62 pairs, mostly from liquid drops on ceramics or glass and then raised by 28% (the median by which the solid metals' calculated surface energies exceed their liquids' measured surface tensions), and were 0.76 J/m² too high on average, most of all on nitrides, SiC and diamond, and their differences were worse than predicting none (1.04 against 0.54 J/m²). The dipole is unchecked. Where two metals' barriers were calculated to differ by 0.65 eV or more, the measured difference was typically a third of that, so a ranking of metals is the calculation's, and may not hold in real contacts. The 25 electron barriers that were calculated at 0.6 eV or less, with 1.5 eV or more for holes, were 0.5 eV too low on average. About a fifth of the library was added after this comparison: most of its magnets, ordered alloys and semimetals, every crystal of over 24 atoms, and those with Pr, Nd or a noble gas. Eleven electron barriers with those metals, seven of them Cr's, were then 0.77 eV off, or 0.43 without Cr on BN, which was 2.2 eV too low. Three more were stopped unfinished.", "properties": {"electron barrier": {"bar": "missed, with an error in a change of substrate of 0.63 eV, against a bar of 0.40 and 1.31 for predicting no change", "least_change_taken_as_resolved": "0.65 eV"}, "hole barrier": {"bar": "missed, with an error in a change of substrate of 0.80 eV, against a bar of 0.40 and 1.71 for predicting no change", "least_change_taken_as_resolved": "0.8 eV"}}, "failed": {"a barrier's change between two metals on one substrate": "an error of 0.44 eV, against a bar of 0.40 and 0.38 for predicting no change", "work of separation": "an error in a change of 1.04 J/m², against a bar of 0.45 and 0.54 for predicting no change"}}, "warnings": ["Nothing tests whether the two crystals would react, or whether this interface could be grown. Other faces, endings or oxygen contents can give very different values."], "caution": "Some of these results are doubtful; see the notes after them.", "substrate": {"formula": "SrTiO3", "space_group": "Pm-3m", "lattice_lengths_A": [3.902, 3.902, 3.902], "face": "(100)", "cells_in_the_ending": 1, "outer_planes_before_relaxing": "TiO₂, SrO at 2.0 Å", "hse06_gap_eV": 3.34, "r2scan_rvv10_gap_without_spin_orbit_coupling_eV": 2.27, "spin_orbit_coupling_included": true, "bare_ionisation_energy_eV": 7.15, "bare_electron_affinity_eV": 3.82}, "film": {"formula": "Cu", "space_group": "Fm-3m", "lattice_lengths_A": [3.569, 3.569, 3.569], "face": "(100)", "cells_in_the_ending": 1, "outer_planes_before_relaxing": "Cu, Cu at 1.8 Å", "note": "The lattice lengths are the unstrained crystal's, and the bare levels the strained film's.", "bare_work_function_eV": 4.6}, "fit": "5 cells of Cu(100) on 2 of SrTiO₃(100), with [031] along [011], in 30.5 Å² and 85 atoms; the film is strained by −2.2% and −2.2% in the plane and +2.8% along its normal", "values": {"electron_barrier_eV": 0.18, "hole_barrier_eV": 3.15, "work_of_separation_J_per_m2": 1.35, "shortest_distance_across_A": 2.05, "interface_dipole_eV": 0.6}, "standard_errors": {"electron_barrier_eV": 0.2, "hole_barrier_eV": 0.2, "interface_dipole_eV": 0.2}, "definitions": {"electron_barrier_eV": "The substrate's conduction edge less the Fermi level.", "hole_barrier_eV": "The Fermi level less the substrate's valence edge.", "work_of_separation_J_per_m2": "The energy to part the interface into two relaxed slabs, with the film still strained.", "shortest_distance_across_A": "The shortest distance between an atom of the substrate and one of the film.", "interface_dipole_eV": "How far joining raises the film's levels against the substrate's, from where a common vacuum level puts them.", "standard_errors": "Rough allowances for tied endings, a field in a slab, charge in r²SCAN's bands or a semimetal's gap on the k-mesh. They aren't statistical, and leave out the method's own error."}, "search": ["the learned potential PET-MAD, with D3's dispersion, relaxed 32 placings of 2 pairs of endings, and has a work of separation of 1.62 J/m² for this one", "SrTiO₃ ends, before relaxing and in one cell of its face, in TiO₂, SrO at 2.0 Å"], "other_endings": ["in the same DFT with SrTiO₃ ending in SrO, TiO₂ at 2.0 Å, which ranks 0.49 J/m² behind: electron barrier 0.63 eV, hole barrier 2.70 eV, dipole +2.71 eV and work of separation 0.87 J/m² (its joined cell's furthest atom, of Cu, moved 0.26 Å)"], "bonding": "shortest distance across 2.05 Å (Cu–O, the film's atom first); contacts within 1.17 times their covalent radii and 0.7 Å of both atoms' shortest: Cu–O 13.1 per nm² at 2.05–2.08 Å, Cu–Ti 6.6 per nm² at 2.53–2.76 Å", "structure": {"cell_A": [[3.902, 3.902, 0.0], [-3.902, 3.902, 0.0], [0.0, 0.0, 44.8]], "symbols": "Sr O Ti O O Sr O Ti O O Sr O Ti O O Sr O Ti O O Sr O Ti O O Sr O Ti O O Sr O Ti O O Sr O Ti O O Sr O Ti O O Sr O Ti O O Cu Cu Cu Cu Cu Cu Cu Cu Cu Cu Cu Cu Cu Cu Cu Cu Cu Cu Cu Cu Cu Cu Cu Cu Cu Cu Cu Cu Cu Cu Cu Cu Cu Cu Cu", "substrate_atoms": 50, "positions_from_the_learned_potential_A": [[-3.9, 3.9, 7.35], [-1.95, 5.85, 7.15], [1.95, 1.95, 9.05], [-0.0, 1.95, 9.09], [-1.95, 3.9, 9.09], [-3.9, 3.9, 11.1], [-1.95, 5.85, 11.06], [1.95, 1.95, 12.99], [-0.0, 1.95, 12.99], [-1.95, 3.9, 12.99], [0.0, 0.0, 14.94], [1.95, 1.95, 14.94], [1.95, 1.95, 16.89], [-0.0, 1.95, 16.89], [-1.95, 3.9, 16.89], [0.0, 0.0, 18.84], [1.95, 1.95, 18.84], [1.94, 1.94, 20.75], [0.01, 1.89, 20.8], [-1.88, 3.91, 20.81], [-0.01, 7.78, 22.72], [1.96, 1.98, 22.78], [1.91, 1.92, 24.66], [0.01, 2.3, 24.72], [-2.25, 3.93, 24.7], [0.0, 3.9, 7.35], [1.95, 5.85, 7.15], [-1.95, 1.95, 9.05], [-0.0, 5.85, 9.09], [1.95, 3.9, 9.09], [0.0, 3.9, 11.1], [1.95, 5.85, 11.06], [1.95, 5.85, 12.99], [-0.0, 5.85, 12.99], [1.95, 3.9, 12.99], [-0.0, 3.9, 14.94], [1.95, 5.85, 14.94], [1.95, 5.85, 16.89], [-0.0, 5.85, 16.89], [1.95, 3.9, 16.89], [-0.0, 3.9, 18.84], [1.95, 5.85, 18.84], [1.94, 5.84, 20.75], [0.01, 5.92, 20.81], [1.9, 3.91, 20.8], [-0.02, 3.9, 22.72], [-1.93, 1.96, 22.74], [1.94, 5.81, 24.61], [0.03, 5.57, 24.71], [2.29, 3.95, 24.73], [-2.72, 3.53, 37.65], [-1.94, 1.97, 35.88], [-2.72, 3.53, 34.06], [-1.94, 1.97, 32.25], [-2.7, 3.53, 30.46], [-1.94, 1.97, 28.53], [-2.63, 3.62, 26.73], [-0.38, 2.75, 37.65], [0.4, 1.19, 35.88], [-0.38, 2.75, 34.06], [0.4, 1.19, 32.25], [-0.38, 2.73, 30.46], [0.33, 1.16, 28.65], [-0.29, 2.66, 26.72], [0.4, 5.09, 37.65], [1.18, 3.53, 35.88], [0.4, 5.09, 34.06], [1.18, 3.53, 32.25], [0.4, 5.11, 30.46], [1.15, 3.61, 28.65], [0.3, 5.17, 26.73], [2.74, 4.31, 37.65], [-0.38, 6.65, 35.88], [2.74, 4.31, 34.06], [-0.38, 6.65, 32.25], [2.73, 4.31, 30.46], [-0.3, 6.68, 28.65], [2.66, 4.21, 26.74], [1.96, 1.97, 37.65], [-1.16, 4.31, 35.88], [1.96, 1.97, 34.06], [-1.16, 4.31, 32.25], [1.96, 1.97, 30.41], [-1.13, 4.24, 28.65], [1.96, 1.97, 27.19]], "relaxed_positions_A": [[-3.9, 3.9, 7.35], [-1.95, 5.85, 7.15], [1.95, 1.95, 9.05], [-0.0, 1.95, 9.09], [-1.95, 3.9, 9.09], [-3.9, 3.9, 11.1], [-1.95, 5.85, 11.06], [1.95, 1.95, 12.99], [0.0, 1.95, 12.99], [-1.95, 3.9, 12.99], [0.0, 0.0, 14.94], [1.95, 1.95, 14.94], [1.95, 1.95, 16.89], [0.0, 1.95, 16.89], [-1.95, 3.9, 16.89], [0.0, 0.0, 18.84], [1.95, 1.95, 18.84], [1.94, 1.94, 20.77], [0.0, 1.88, 20.8], [-1.87, 3.91, 20.81], [-0.01, 7.79, 22.73], [1.96, 1.98, 22.78], [1.91, 1.92, 24.67], [0.01, 2.3, 24.73], [-2.26, 3.92, 24.72], [0.0, 3.9, 7.35], [1.95, 5.85, 7.15], [-1.95, 1.95, 9.05], [-0.0, 5.85, 9.09], [1.95, 3.9, 9.09], [0.0, 3.9, 11.1], [1.95, 5.85, 11.06], [1.95, 5.85, 12.99], [0.0, 5.85, 12.99], [1.95, 3.9, 12.99], [0.0, 3.9, 14.94], [1.95, 5.85, 14.94], [1.95, 5.85, 16.89], [0.0, 5.85, 16.89], [1.95, 3.9, 16.89], [0.0, 3.9, 18.84], [1.95, 5.85, 18.84], [1.94, 5.84, 20.76], [0.0, 5.93, 20.8], [1.88, 3.91, 20.8], [-0.01, 3.9, 22.73], [-1.94, 1.95, 22.75], [1.94, 5.82, 24.62], [0.03, 5.55, 24.73], [2.3, 3.94, 24.74], [-2.72, 3.53, 37.73], [-1.94, 1.97, 35.96], [-2.72, 3.53, 34.13], [-1.94, 1.97, 32.33], [-2.71, 3.53, 30.5], [-1.94, 1.97, 28.52], [-2.62, 3.62, 26.74], [-0.38, 2.74, 37.73], [0.4, 1.18, 35.96], [-0.38, 2.75, 34.13], [0.4, 1.19, 32.33], [-0.38, 2.73, 30.5], [0.33, 1.16, 28.68], [-0.28, 2.65, 26.74], [0.4, 5.09, 37.73], [1.18, 3.53, 35.96], [0.4, 5.09, 34.13], [1.18, 3.53, 32.33], [0.4, 5.1, 30.5], [1.15, 3.59, 28.69], [0.29, 5.18, 26.74], [2.74, 4.31, 37.73], [-0.38, 6.65, 35.96], [2.74, 4.31, 34.13], [-0.38, 6.65, 32.33], [2.72, 4.31, 30.5], [-0.32, 6.68, 28.69], [2.66, 4.2, 26.75], [1.96, 1.96, 37.73], [-1.16, 4.31, 35.96], [1.96, 1.97, 34.13], [-1.16, 4.31, 32.33], [1.96, 1.97, 30.47], [-1.13, 4.24, 28.68], [1.96, 1.97, 27.21]], "largest_force_eV_per_A": 0.012}, "notes_on_the_results": {"known_limit": "Against measurements of liquid metals on crystals with a gap, this method's works of separation did worse than predicting no change. They are those of ideal, clean faces, and can be many times the measured ones, above all on diamond, SiC and nitrides. ", "warnings": ["The Fermi level has reached r²SCAN's own conduction band, whose carriers hold it back, so the barriers are less sure. The edges are read just behind the relaxed atoms."]}, "run_times": ["structure search with the learned potential PET-MAD and D3 (85 atoms): 166 s on 16 vCPUs (AMD EPYC).", "r²SCAN+rVV10 potentials and edges of a bulk crystal in our DFT code (5 atoms): 4 s on 16 vCPUs (AMD EPYC).", "HSE06 band edges of a bulk crystal in our DFT code (5 atoms): 5 s on 16 vCPUs (Intel Xeon).", "r²SCAN+rVV10 relaxation of a slab in our DFT code, 5 runs (35 to 85 atoms): 40 to 514 s each on 16 vCPUs (AMD EPYC, Intel Xeon).", "r²SCAN+rVV10 single point of a slab in our DFT code, 5 runs (35 to 85 atoms): 38 to 260 s each on 16 vCPUs (AMD EPYC)."]}